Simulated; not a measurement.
{"series": "The 180° wall on (10-10), the zigzag inversion boundary IDB*, in AlN, with Sc in place of Al, neutral, at (0.333, 0.667, 0) of the non-polar parent's cell", "what_changes": "the cell's width", "about": "These values are gathered from the members' own records, and the series may have further members that aren't given here. A pair of members is compared in the methods that have both. The methods disagree on it if two put it in opposite orders, each by more than any stated margin, and it's otherwise too close to tell if one is within that margin. Signs are counted likewise. A percentage is null where the mean size is within the margin. Agreement between methods doesn't show that they're right.", "quantities": [{"quantity": "the defect's binding energy to the wall, in eV", "methods_and_checks": ["Plane-wave PAW DFT at 0 K in the DFT code. The structures are r²SCAN+rVV10's, and the other methods are single points on those, scaled to their own lattices. No measured binding energy was found. In cells of 1.5 to 2.25 times the area, those of 54 cases in wurtzites changed on average by 7% of their mean size (one more took another form), three in PbTiO₃ by 27% and nine in HfO₂ by 23%."], "members": [{"member": "one defect to 93 Å²", "r²SCAN+rVV10": 0.077, "r²SCAN": 0.071, "PBEsol": 0.086, "LDA": 0.092, "HSE06": 0.08}, {"member": "one defect to 185 Å²", "r²SCAN+rVV10": 0.087, "r²SCAN": 0.08, "PBEsol": 0.095, "LDA": 0.101, "HSE06": 0.09}], "agreement": {"margin": 0.02, "all methods": {"on_each_member's_sign": {"agree": 2, "disagree": 0}, "on_each_pair's_order": {"agree": 0, "disagree": 0, "too_close_to_tell": 1}}, "r²SCAN against r²SCAN+rVV10": {"on_each_member's_sign": {"agree": 2, "disagree": 0}, "on_each_pair's_order": {"agree": 0, "disagree": 0, "too_close_to_tell": 1}, "mean_difference": -0.0065, "mean_absolute_difference_as_percent_of_the_mean_size": 7.9, "mean_absolute_difference_in_changes_between_members_as_percent_of_their_mean_size": null}, "PBEsol against r²SCAN+rVV10": {"on_each_member's_sign": {"agree": 2, "disagree": 0}, "on_each_pair's_order": {"agree": 0, "disagree": 0, "too_close_to_tell": 1}, "mean_difference": 0.0085, "mean_absolute_difference_as_percent_of_the_mean_size": 10.4, "mean_absolute_difference_in_changes_between_members_as_percent_of_their_mean_size": null}, "LDA against r²SCAN+rVV10": {"on_each_member's_sign": {"agree": 2, "disagree": 0}, "on_each_pair's_order": {"agree": 0, "disagree": 0, "too_close_to_tell": 1}, "mean_difference": 0.0145, "mean_absolute_difference_as_percent_of_the_mean_size": 17.7, "mean_absolute_difference_in_changes_between_members_as_percent_of_their_mean_size": null}, "HSE06 against r²SCAN+rVV10": {"on_each_member's_sign": {"agree": 2, "disagree": 0}, "on_each_pair's_order": {"agree": 0, "disagree": 0, "too_close_to_tell": 1}, "mean_difference": 0.003, "mean_absolute_difference_as_percent_of_the_mean_size": 3.7, "mean_absolute_difference_in_changes_between_members_as_percent_of_their_mean_size": null}}}, {"quantity": "the barrier of the step through the defect, as the mean of its two directions, less the clean wall's, in eV", "methods_and_checks": ["Plane-wave PAW DFT at 0 K in the DFT code. The structures are r²SCAN+rVV10's, and the other methods are single points on those, scaled to their own lattices. These barriers are for a periodic cell, and none has been checked against a measurement. In AlN eight defects' effects on one changed by 100% of their mean size, on average, in a cell of twice the area. The wall was held flat, so that all the rows of atoms in one plane reverse together. A wall that moves row by row meets lower barriers."], "members": [{"member": "one defect to 93 Å²", "r²SCAN+rVV10": 0.029, "r²SCAN": 0.037, "PBEsol": 0.003, "LDA": -0.005, "HSE06": 0.032}, {"member": "one defect to 185 Å²", "r²SCAN+rVV10": -0.055, "r²SCAN": -0.048, "PBEsol": -0.071, "LDA": -0.084, "HSE06": -0.052}], "agreement": {"margin": 0.02, "all methods": {"on_each_member's_sign": {"agree": 1, "disagree": 0, "too_close_to_tell": 1}, "on_each_pair's_order": {"agree": 1, "disagree": 0}}, "r²SCAN against r²SCAN+rVV10": {"on_each_member's_sign": {"agree": 2, "disagree": 0}, "on_each_pair's_order": {"agree": 1, "disagree": 0}, "mean_difference": 0.0075, "mean_absolute_difference_as_percent_of_the_mean_size": 17.9, "mean_absolute_difference_in_changes_between_members_as_percent_of_their_mean_size": 1.2}, "PBEsol against r²SCAN+rVV10": {"on_each_member's_sign": {"agree": 1, "disagree": 0, "too_close_to_tell": 1}, "on_each_pair's_order": {"agree": 1, "disagree": 0}, "mean_difference": -0.021, "mean_absolute_difference_as_percent_of_the_mean_size": 50.0, "mean_absolute_difference_in_changes_between_members_as_percent_of_their_mean_size": 11.9}, "LDA against r²SCAN+rVV10": {"on_each_member's_sign": {"agree": 1, "disagree": 0, "too_close_to_tell": 1}, "on_each_pair's_order": {"agree": 1, "disagree": 0}, "mean_difference": -0.0315, "mean_absolute_difference_as_percent_of_the_mean_size": 75.0, "mean_absolute_difference_in_changes_between_members_as_percent_of_their_mean_size": 6.0}, "HSE06 against r²SCAN+rVV10": {"on_each_member's_sign": {"agree": 2, "disagree": 0}, "on_each_pair's_order": {"agree": 1, "disagree": 0}, "mean_difference": 0.003, "mean_absolute_difference_as_percent_of_the_mean_size": 7.1, "mean_absolute_difference_in_changes_between_members_as_percent_of_their_mean_size": 0.0}}}, {"quantity": "the highest climb to pass the defect, in the harder direction, less the clean wall's barrier, in eV", "methods_and_checks": ["Plane-wave PAW DFT at 0 K in the DFT code. The structures are r²SCAN+rVV10's, and the other methods are single points on those, scaled to their own lattices. These barriers are for a periodic cell, and none has been checked against a measurement. In AlN eight defects' effects on one changed by 100% of their mean size, on average, in a cell of twice the area. The wall was held flat, so that all the rows of atoms in one plane reverse together. A wall that moves row by row meets lower barriers."], "members": [{"member": "one defect to 93 Å²", "r²SCAN+rVV10": 0.094, "r²SCAN": 0.095, "PBEsol": 0.103, "LDA": 0.109, "HSE06": 0.097}, {"member": "one defect to 185 Å²", "r²SCAN+rVV10": 0.097, "r²SCAN": 0.09, "PBEsol": 0.096, "LDA": 0.105, "HSE06": 0.09}], "agreement": {"margin": 0.02, "all methods": {"on_each_member's_sign": {"agree": 2, "disagree": 0}, "on_each_pair's_order": {"agree": 0, "disagree": 0, "too_close_to_tell": 1}}, "r²SCAN against r²SCAN+rVV10": {"on_each_member's_sign": {"agree": 2, "disagree": 0}, "on_each_pair's_order": {"agree": 0, "disagree": 0, "too_close_to_tell": 1}, "mean_difference": -0.003, "mean_absolute_difference_as_percent_of_the_mean_size": 4.2, "mean_absolute_difference_in_changes_between_members_as_percent_of_their_mean_size": null}, "PBEsol against r²SCAN+rVV10": {"on_each_member's_sign": {"agree": 2, "disagree": 0}, "on_each_pair's_order": {"agree": 0, "disagree": 0, "too_close_to_tell": 1}, "mean_difference": 0.004, "mean_absolute_difference_as_percent_of_the_mean_size": 5.2, "mean_absolute_difference_in_changes_between_members_as_percent_of_their_mean_size": null}, "LDA against r²SCAN+rVV10": {"on_each_member's_sign": {"agree": 2, "disagree": 0}, "on_each_pair's_order": {"agree": 0, "disagree": 0, "too_close_to_tell": 1}, "mean_difference": 0.0115, "mean_absolute_difference_as_percent_of_the_mean_size": 12.0, "mean_absolute_difference_in_changes_between_members_as_percent_of_their_mean_size": null}, "HSE06 against r²SCAN+rVV10": {"on_each_member's_sign": {"agree": 2, "disagree": 0}, "on_each_pair's_order": {"agree": 0, "disagree": 0, "too_close_to_tell": 1}, "mean_difference": -0.002, "mean_absolute_difference_as_percent_of_the_mean_size": 5.2, "mean_absolute_difference_in_changes_between_members_as_percent_of_their_mean_size": null}}}]}